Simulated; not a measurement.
{"material": "a (111) superlattice of perovskite SrTiO₃ and SrZrO₃, with 2 and 2 planes of cations in turn, stress-free", "wanted": "its energy against competing phases", "series": ["a (111) superlattice of perovskite SrTiO₃ and another oxide, with 2 and 2 planes of cations in turn, stress-free: that oxide changes", "a (111) superlattice of perovskite SrTiO₃ and SrZrO₃, stress-free: the number of planes of each changes", "a (hkl) superlattice of perovskite SrTiO₃ and SrZrO₃, with 2 and 2 planes of cations in turn, stress-free: the layers' plane changes"], "method": "Plane-wave PAW DFT in VASP 6.6.1 (a patched build, r10), at 0 K and without spin, in a neutral periodic cell, Sr₈Ti₄Zr₄O₂₄. It has a cutoff of 600 eV, mostly the GW potentials, a correction for Pulay stress, and 8 k-points, moved a quarter of a step off Γ. The learned potential PET-MAD searched for distortions from 34 shaken starts, and PBEsol relaxed its lowest 3 minima and went on from the lowest. Each functional relaxed the atoms and the lattice itself, and went on downhill wherever a vibration at Γ was unstable, alone or with a strain, whose stiffness was taken from the learned potential. So only distortions with this cell's period were tried. Each other phase has its own search and relaxations, in a cell and on a k-mesh of its own. HSE06's energies are for the r²SCAN+rVV10 structures, as PBEsol's on a fine k-mesh plus the hybrid's change from it on a coarse one.", "definitions": "A formula unit is that of the undoped host, SrTiO₃, with its share of any added or missing atoms. Energies have no zero-point or thermal part, and no surfaces. A cell's framework is the bonds of the cations on Ti's sites, up to 1.3 times each one's mean length. The cell counts as its phase while it keeps most of the ideal framework's bonds, gains few others, and keeps roughly its shape, so it may be tilted, distorted, or rebuilt around a dopant. Coordinations are Hoppe's effective ones. Other compounds of these elements, which weren't tried, may lie lower.", "known_errors": ["These energies have no check against measurements for such oxides.", "No superlattice has a check against measurements.", "In four cases, finer k-meshes moved these energies by up to 1.5 meV per formula unit (6% of that difference), and HSE06's by up to 4 meV (1% of that one).", "The learned potential slightly favours polar forms. Of the first 135 cells that were searched again from another seed, two ended lower, by 1 and 4 meV per formula unit. "], "a_formula_unit_could_split_into": {"perovskite SrTiO₃": 0.5, "perovskite SrZrO₃": 0.5}, "its energy over the compounds into which it could split, in meV per formula unit": {"r²SCAN+rVV10": 93.2, "PBEsol": 85.7, "LDA": 92.6, "HSE06": 92.8, "methods_agree_on_the_sign": "yes"}, "each_phase_in_r²SCAN+rVV10": {"perovskite": {"space_group": "Pc", "a_b_c_A": [4.006, 4.006, 3.994], "volume_per_formula_unit_A3": 64.09, "mean_bond_A_and_coordination": {"Sr": [2.716, 9.5], "Ti": [1.972, 6.0], "Zr": [2.076, 6.0]}, "framework's_bonds": {"ideal": 48, "lost": 0, "new": 0}, "largest_shift_from_an_ideal_site_A": 0.46, "HSE06_gap_eV": 4.15}, "perovskite SrTiO₃": {"space_group": "Cc", "a_b_c_A": [3.899, 3.899, 3.894], "volume_per_formula_unit_A3": 59.2, "mean_bond_A_and_coordination": {"Sr": [2.743, 11.7], "Ti": [1.949, 5.9]}, "framework's_bonds": {"ideal": 24, "lost": 0, "new": 0}, "largest_shift_from_an_ideal_site_A": 0.13, "HSE06_gap_eV": 3.49}, "perovskite SrZrO₃": {"space_group": "Pnma", "a_b_c_A": [4.103, 4.103, 4.095], "volume_per_formula_unit_A3": 68.93, "mean_bond_A_and_coordination": {"Sr": [2.671, 7.8], "Zr": [2.097, 6.0]}, "framework's_bonds": {"ideal": 24, "lost": 0, "new": 0}, "largest_shift_from_an_ideal_site_A": 0.45, "HSE06_gap_eV": 5.35}}, "run_times": ["a search with the learned potential PET-MAD, 3 runs (20 to 40 atoms): 70 to 363 s each on 16 vCPUs (AMD EPYC).", "PBEsol relaxation in VASP, 4 runs (40 atoms): 251 to 792 s each on 32 vCPUs (AMD EPYC, Intel Xeon).", "PBEsol forces on displaced atoms in VASP, 7 runs (40 atoms): 1,470 to 2,424 s each on 32 vCPUs (AMD EPYC, Intel Xeon).", "r²SCAN+rVV10 relaxation in VASP (40 atoms): 1,658 s on 32 vCPUs (AMD EPYC).", "PBEsol permittivity and Born charges by perturbation theory in VASP, 2 runs (40 atoms): 2,239 to 4,252 s each on 32 vCPUs (AMD EPYC, Intel Xeon).", "r²SCAN+rVV10 forces on displaced atoms in VASP, 6 runs (40 atoms): 922 to 1,232 s each on 32 vCPUs (AMD EPYC, Intel Xeon).", "r²SCAN+rVV10 relaxation under constant forces in VASP, 2 runs (40 atoms): 1,139 to 2,200 s each on 32 vCPUs (AMD EPYC).", "r²SCAN+rVV10 levels on a fine mesh in VASP (40 atoms): 1,051 s on 32 vCPUs (AMD EPYC).", "PBEsol relaxation under constant forces in VASP, 2 runs (40 atoms): 303 to 309 s each on 32 vCPUs (Intel Xeon).", "PBEsol levels on a fine mesh in VASP, 2 runs (40 atoms): 582 to 662 s each on 32 vCPUs (AMD EPYC).", "LDA relaxation in VASP (40 atoms): 559 s on 32 vCPUs (AMD EPYC).", "LDA forces on displaced atoms in VASP, 3 runs (40 atoms): 255 to 1,043 s each on 32 vCPUs (AMD EPYC, Intel Xeon).", "LDA permittivity and Born charges by perturbation theory in VASP (40 atoms): 1,753 s on 32 vCPUs (AMD EPYC).", "LDA relaxation under constant forces in VASP, 2 runs (40 atoms): 258 to 463 s each on 32 vCPUs (AMD EPYC).", "LDA levels on a fine mesh in VASP (40 atoms): 786 s on 32 vCPUs (AMD EPYC).", "HSE06 single point in VASP, 3 runs (20 to 40 atoms): 371 to 1,347 s each on 32 vCPUs (AMD EPYC).", "dielectric-dependent hybrid single point in VASP (40 atoms): 967 s on 32 vCPUs (AMD EPYC).", "PBEsol relaxation in VASP, 4 runs (20 atoms): 110 to 316 s each on 16 vCPUs (AMD EPYC).", "PBEsol forces on displaced atoms in VASP, 4 runs (20 atoms): 511 to 1,289 s each on 16 vCPUs (AMD EPYC, Intel Xeon).", "r²SCAN+rVV10 relaxation in VASP, 3 runs (20 atoms): 293 to 1,237 s each on 16 vCPUs (AMD EPYC).", "PBEsol permittivity and Born charges by perturbation theory in VASP, 2 runs (20 atoms): 721 to 1,308 s each on 16 vCPUs (AMD EPYC).", "r²SCAN+rVV10 forces on displaced atoms in VASP, 5 runs (20 atoms): 593 to 840 s each on 16 vCPUs (AMD EPYC, Intel Xeon).", "LDA relaxation in VASP, 2 runs (20 atoms): 265 to 856 s each on 16 vCPUs (AMD EPYC).", "LDA forces on displaced atoms in VASP, 4 runs (20 atoms): 135 to 689 s each on 16 vCPUs (AMD EPYC).", "PBEsol levels on a fine mesh in VASP, 2 runs (20 atoms): 176 to 223 s each on 16 vCPUs (AMD EPYC)."]}